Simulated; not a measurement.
{"formula": "Fr3GeS3", "space_group": "C2/m", "property": "effective masses", "method": {"name": "r²SCAN+rVV10 without spin–orbit coupling or phonons, as the bare bands' conductivity masses, averaged over each edge's carriers at 300 K", "program": "The DFT code and BoltzTraP2 26.3.1", "known_error": "In our tests against HSE06 with spin–orbit coupling, r²SCAN's mean masses were 8% off for the electrons of 12 semiconductors and 13% off for the holes of nine, which were mostly too light."}, "notes": ["A carrier's mass is the harmonic mean over directions.", "The distance to the next band is the least at one k-point, among the states within 0.1 eV of the edge.", "Spin–orbit coupling on its heavy atoms can change the masses markedly.", "Coordinates of k are in the reciprocal axes of the conventional cell.", "The remaining notes are on the crystal's structure and ground state.", "Nearly all the compounds of Fr from which the hull is built are copies of like elements' compounds, so a missing competing phase is likelier than usual.", "The gap in r²SCAN+rVV10 is typically 20 to 30% too narrow, by our tests."], "values": {"electron_mass_mₑ": 0.66, "electron_masses_by_direction_mₑ": {"along b": 0.49, "at 9° from c": 0.61, "at 9° from the normal to the bc plane": 1.1}, "electron_density_of_states_mass_mₑ": 1.1, "effective_density_of_conduction_states_at_300_K_per_cm3": 2.8e+19, "conduction_bottom_at": "near k = (0.22, 0, 0.32)", "distance_to_the_next_conduction_band_eV": 0.52, "hole_mass_mₑ": 1.5, "hole_masses_by_direction_mₑ": {"along b": 1.2, "at 3° from the normal to the ab plane": 1.3, "at 3° from a": 2.2}, "hole_density_of_states_mass_mₑ": 2.1, "effective_density_of_valence_states_at_300_K_per_cm3": 7.4e+19, "valence_top_at": "near k = (0.26, 1, −0.05)", "distance_to_the_next_valence_band_eV": 0.4}, "structure": {"cell": {"a": 9.44, "b": 13.577, "c": 8.731, "beta": 114.89}, "sites": [["Fr", "4e", 0.25, 0.25, 0], ["Fr", "4h", 0, 0.1722, 0.5], ["Fr", "4i", 0.27, 0, 0.3139], ["Ge", "4i", 0.3898, 0, 0.8521], ["S", "4i", 0.1553, 0, 0.8595], ["S", "8j", 0.0904, 0.3656, 0.2866]], "relaxed_in": "r²SCAN+rVV10", "starting_structure": "a guess, made by putting other elements into another crystal's structure, with its cell estimated from like compounds, by learned potentials and a fit to DFT's volumes"}, "ground_state": {"method": "r²SCAN+rVV10", "program": "dft", "energy_above_hull_meV_per_atom": 0, "magnetic_order": "none"}, "run_times": {"this_property": ["r²SCAN+rVV10 single point with band energies, 6 runs (14 atoms, 3×3×3 k-mesh): from 12 s (bands at 32 k-points) to 2.4 min (bands at 320 k-points) on 16 vCPUs, summing to 8.3 min.", "r²SCAN+rVV10 single point with band energies (14 atoms, 3×3×3 k-mesh, bands at 2 k-points): 64 s on 4 vCPUs (Intel Xeon).", "BoltzTraP2, band interpolation and Boltzmann transport (14 atoms, 3 bands, 522 irreducible k-points): 11 s on 4 vCPUs (AMD EPYC).", "Together these used 2.3 vCPU-hours."]}}